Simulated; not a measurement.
{"series": "Ordered monolayers: R–PO(OH)₂ → RPO₃H* + H*; bare monoclinic ZrO₂(001); 3.73 molecules per nm²", "what_changes": "the tail", "about": "These values are gathered from the members' own records, and the series may have further members that aren't given here. A pair of members is compared in the methods that have both. The methods disagree on it if two put it in opposite orders, each by more than any stated margin, and it's otherwise too close to tell if one is within that margin. Signs are counted likewise. A percentage is null where the mean size is within the margin. Agreement between methods doesn't show that they're right.", "quantities": [{"quantity": "the energy of the equation, per molecule, in eV", "methods_and_checks": ["Plane-wave PAW DFT in VASP 6.6.1, at 0 K with no vibrations. rev-vdW-DF2 relaxed the structures, and r²SCAN+rVV10, optB88-vdW and BEEF-vdW are single points on those. These calculations missed our marks against measured monolayers, as their changes of work function are off by 69 to 87%, mostly too negative, and their energies are unchecked. A second, harder search of 55 random layers found a packing over 0.1 eV lower for 3 of them, by up to 0.3 eV (16%). It moved their changes of work function, which depend strongly on the packing, by about 0.14 eV (12%) on average, and by up to 1.6 eV."], "members": [{"member": "R = butyl", "rev-vdW-DF2": -3.44, "r²SCAN+rVV10": -3.76, "optB88-vdW": -3.73, "BEEF-vdW": -2.6}, {"member": "R = phenyl", "note": "One of the face's O has moved by 0.8 Å under the layer, and the values include that change of the face.", "rev-vdW-DF2": -3.44, "r²SCAN+rVV10": -3.79, "optB88-vdW": -3.77, "BEEF-vdW": -2.59}, {"member": "R = octyl", "rev-vdW-DF2": -3.78, "r²SCAN+rVV10": -4.11, "optB88-vdW": -4.21, "BEEF-vdW": -2.86}, {"member": "R = 1H,1H,2H,2H-perfluorodecyl", "rev-vdW-DF2": -3.91, "r²SCAN+rVV10": -4.4, "optB88-vdW": -4.6, "BEEF-vdW": -3.39}, {"member": "R = dodecyl", "note": "One of the face's O has moved by 0.8 Å under the layer, and the values include that change of the face.", "rev-vdW-DF2": -4.1, "r²SCAN+rVV10": -4.44, "optB88-vdW": -4.68, "BEEF-vdW": -3.19}, {"member": "R = octadecyl", "note": "One of the face's O has moved by 0.8 Å under the layer, and the values include that change of the face.", "rev-vdW-DF2": -4.64, "r²SCAN+rVV10": -4.97, "optB88-vdW": -5.43, "BEEF-vdW": -3.65}], "agreement": {"margin": 0.1, "all methods": {"on_each_member's_sign": {"agree": 6, "disagree": 0}, "on_each_pair's_order": {"agree": 13, "disagree": 1, "too_close_to_tell": 1}}, "r²SCAN+rVV10 against rev-vdW-DF2": {"on_each_member's_sign": {"agree": 6, "disagree": 0}, "on_each_pair's_order": {"agree": 13, "disagree": 0, "too_close_to_tell": 2}, "mean_difference": -0.36, "mean_absolute_difference_as_percent_of_the_mean_size": 9.3, "mean_absolute_difference_in_changes_between_members_as_percent_of_their_mean_size": 11.3}, "optB88-vdW against rev-vdW-DF2": {"on_each_member's_sign": {"agree": 6, "disagree": 0}, "on_each_pair's_order": {"agree": 13, "disagree": 0, "too_close_to_tell": 2}, "mean_difference": -0.518, "mean_absolute_difference_as_percent_of_the_mean_size": 13.3, "mean_absolute_difference_in_changes_between_members_as_percent_of_their_mean_size": 46.0}, "BEEF-vdW against rev-vdW-DF2": {"on_each_member's_sign": {"agree": 6, "disagree": 0}, "on_each_pair's_order": {"agree": 13, "disagree": 1, "too_close_to_tell": 1}, "mean_difference": 0.838, "mean_absolute_difference_as_percent_of_the_mean_size": 21.6, "mean_absolute_difference_in_changes_between_members_as_percent_of_their_mean_size": 32.7}}}, {"quantity": "the change of work function, in eV", "methods_and_checks": ["Plane-wave PAW DFT in VASP 6.6.1, at 0 K with no vibrations. rev-vdW-DF2 relaxed the structures, and r²SCAN+rVV10, optB88-vdW and BEEF-vdW are single points on those. These calculations missed our marks against measured monolayers, as their changes of work function are off by 69 to 87%, mostly too negative, and their energies are unchecked. A second, harder search of 55 random layers found a packing over 0.1 eV lower for 3 of them, by up to 0.3 eV (16%). It moved their changes of work function, which depend strongly on the packing, by about 0.14 eV (12%) on average, and by up to 1.6 eV."], "members": [{"member": "R = butyl", "rev-vdW-DF2": -1.61, "r²SCAN+rVV10": -1.64, "optB88-vdW": -1.61, "BEEF-vdW": -1.55}, {"member": "R = phenyl", "note": "One of the face's O has moved by 0.8 Å under the layer, and the values include that change of the face.", "rev-vdW-DF2": -1.8, "r²SCAN+rVV10": -1.83, "optB88-vdW": -1.81, "BEEF-vdW": -1.75}, {"member": "R = octyl", "rev-vdW-DF2": -1.48, "r²SCAN+rVV10": -1.51, "optB88-vdW": -1.49, "BEEF-vdW": -1.43}, {"member": "R = 1H,1H,2H,2H-perfluorodecyl", "rev-vdW-DF2": 0.09, "r²SCAN+rVV10": 0.08, "optB88-vdW": 0.09, "BEEF-vdW": 0.15}, {"member": "R = dodecyl", "note": "One of the face's O has moved by 0.8 Å under the layer, and the values include that change of the face.", "rev-vdW-DF2": -1.62, "r²SCAN+rVV10": -1.64, "optB88-vdW": -1.63, "BEEF-vdW": -1.57}, {"member": "R = octadecyl", "note": "One of the face's O has moved by 0.8 Å under the layer, and the values include that change of the face.", "rev-vdW-DF2": -1.62, "r²SCAN+rVV10": -1.64, "optB88-vdW": -1.62, "BEEF-vdW": -1.57}], "agreement": {"margin": 0.3, "all methods": {"on_each_member's_sign": {"agree": 5, "disagree": 0, "too_close_to_tell": 1}, "on_each_pair's_order": {"agree": 6, "disagree": 0, "too_close_to_tell": 9}}, "r²SCAN+rVV10 against rev-vdW-DF2": {"on_each_member's_sign": {"agree": 5, "disagree": 0, "too_close_to_tell": 1}, "on_each_pair's_order": {"agree": 6, "disagree": 0, "too_close_to_tell": 9}, "mean_difference": -0.0233, "mean_absolute_difference_as_percent_of_the_mean_size": 1.7, "mean_absolute_difference_in_changes_between_members_as_percent_of_their_mean_size": 1.4}, "optB88-vdW against rev-vdW-DF2": {"on_each_member's_sign": {"agree": 5, "disagree": 0, "too_close_to_tell": 1}, "on_each_pair's_order": {"agree": 6, "disagree": 0, "too_close_to_tell": 9}, "mean_difference": -0.005, "mean_absolute_difference_as_percent_of_the_mean_size": 0.4, "mean_absolute_difference_in_changes_between_members_as_percent_of_their_mean_size": 0.9}, "BEEF-vdW against rev-vdW-DF2": {"on_each_member's_sign": {"agree": 5, "disagree": 0, "too_close_to_tell": 1}, "on_each_pair's_order": {"agree": 6, "disagree": 0, "too_close_to_tell": 9}, "mean_difference": 0.0533, "mean_absolute_difference_as_percent_of_the_mean_size": 3.9, "mean_absolute_difference_in_changes_between_members_as_percent_of_their_mean_size": 0.8}}}]}